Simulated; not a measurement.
{"formula": "LaScPd2Si2", "space_group": "P-3m1", "property": "plasma frequency and Fermi velocity", "method": {"name": "r²SCAN", "program": "The DFT code and BoltzTraP2 26.3.1", "known_error": "In our tests on 28 metals, its plasma frequencies missed the measured ones by 13% in the median and were mostly too high, most of all in the magnets Fe and FeSn, at 1.7 and 2.6 times the measured."}, "notes": ["BoltzTraP2 interpolated the bands from 211 irreducible k-points. The sums over the Fermi surface are at 300 K, without spin–orbit coupling. The plasma frequency is Drude's, unscreened. All electrons are taken to have one mean free path λ, which isn't calculated. Correlations that make electrons heavier are left out."], "values": {"plasma_frequency_eV": 4.16, "rms_fermi_velocity_1e5_m_per_s": 5.93, "resistivity_times_mean_free_path_1e-16_ohm_m2": 17.5, "lowest_plasma_frequency_eV": 3.76, "highest_plasma_frequency_eV": 4.34, "resistivity_times_mean_free_path_along_best_axis_1e-16_ohm_m2": 16.9, "resistivity_times_mean_free_path_along_worst_axis_1e-16_ohm_m2": 18.9}, "structure": {"cell": {"a": 4.32, "c": 7.181}, "sites": [["La", "1a", 0, 0, 0], ["Sc", "1b", 0, 0, 0.5], ["Pd", "2d", "1/3", "2/3", 0.3192], ["Si", "2d", "1/3", "2/3", 0.7074]], "relaxed_in": "r²SCAN", "starting_structure": "a guess, made by putting other elements into a known structure and scaling its cell"}, "ground_state": {"method": "r²SCAN", "program": "dft", "energy_above_hull_meV_per_atom": 0, "magnetic_order": "none"}, "notes_on_the_results": {"notes": ["The plasma frequency is 4.34 eV in the ab plane and 3.76 along c, with a root mean square of 4.16. On their own k-mesh, these sums have 0.36 states per eV and atom at the Fermi level.", "The resistivity times λ is 16.9 × 10⁻¹⁶ Ω m² in the ab plane and 18.9 along c, with a harmonic mean of 17.5."]}, "run_times": {"this_property": ["r²SCAN single point with band energies, 2 runs (6 atoms, 450 k-points): 12 s (bands at 94 k-points) and 15 s (bands at 211 k-points) on 4 vCPUs (AMD EPYC).", "r²SCAN single point with band energies (6 atoms, 450 k-points, bands at 320 k-points): 8 s on 16 vCPUs (AMD EPYC).", "BoltzTraP2, band interpolation and Boltzmann transport, 2 runs (6 atoms, 5 bands): 8 s (94 irreducible k-points) and 8 s (211 irreducible k-points) on 4 vCPUs (AMD EPYC).", "Together these used 5.0 vCPU-minutes."]}}